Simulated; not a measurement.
{"series": "Thermal ALD on C54-TiSi₂(111) from Ti(CH3CH(CH3)O)4", "what_changes": "the co-reactant", "about": "These values are gathered from the members' own records, and the series may have further members that aren't given here. A pair of members is compared in the methods that have both. The methods disagree on it if two put it in opposite orders, each by more than any stated margin, and it's otherwise too close to tell if one is within that margin. Signs are counted likewise. A percentage is null where the mean size is within the margin. Agreement between methods doesn't show that they're right.", "quantities": [{"quantity": "the width of the film's window of self-limited growth up to 400 °C, in K (25 for each temperature in it)", "methods_and_checks": ["Our own mean-field simulations of thermal ALD on one face of the film, every 25 °C from 50 to 650 °C, with rate constants from plane-wave DFT: rev-vdW-DF2's structures and vibrations, and each functional's single points. Doses are 10 Pa of the precursor for 2 s and 100 Pa of each co-reactant for 10 s. optB88-vdW is close kin to rev-vdW-DF2, and RPBE has no dispersion, which can give a molecule a false barrier to landing. The model has only the film's own surface and buries free carbon only where a quantity says so, so it can miss the decomposition that ends a real window. It assumes that by-products never return, so that an uphill cycle can run, that a dose of Si or B limits itself, and that just one layer of a compound film can react in a cycle, and mixes freely. It also assumes that H and a co-reactant's own species don't crowd the precursor's, though in DFT's layers they do. Many windows rest on that, so a note gives rev-vdW-DF2's value with shared crowding where it differs. Each cycle has its own list of steps, whose choice can change a carbon-bearing precursor's growth hundreds of times, and decide whether there is any. A full layer can jam, since a step's products need their whole size in it, which can give a false lack of growth. Growth can be very sensitive to those sizes: making one residue 7% smaller cut one cycle's a hundredfold, and giving fragments that differ only in H their own sizes, in place of one, moved some onsets by over 200 K, in several functionals alike. Growth counts as the film's where it's near its composition, the precursor doesn't go on depositing with its residues, and no one foreign solid stays favoured, with over one atom a nm² of its foreign elements on the face, through all the doses (in unlimited growth, the precursor's) of the last cycle, or of most of the last ones where they swing. One usually is after some dose, so a real film may be impure. Growth doesn't count as self-limited where a longer dose of the precursor, or of a co-reactant with Al or Zn, was found to raise the deposit steeply, to several layers. All four functionals put every checked deposition from a halide, a carbonyl or RuO4 too far uphill, by about half of its enthalpy's mean size, so a lack of growth, or etching, may be false even where they agree. This model missed our pass mark against published processes (70% of each outcome right, and temperatures within 50 K, better than guessing their median and 75% in order). So did an earlier version, whose cases guided its changes. It ran at its own doses, on flat faces, and is fitted to no case, but wasn't built blind to any. Growth counted, self-limited or not, at any temperature that the paper tried, unless one foreign solid stayed favoured. The figures are rev-vdW-DF2's. Its new cases are too few for a pass. Of 6 processes that grew the metal, it grew it in 3, but all of those are just old cases with one more dose. In 6 that grew an oxide or a nitride, it grew no metal, but nothing else either. For 7 precursors, its temperatures of decomposition were a mean 219 K from the published ones (42% of the absolute temperature; +162 K with its sign), or 120 K (23%; +40 K) if their carbon can become graphite, against 85 K for guessing their median. Many of the published ones are only upper bounds, and one is disputed. On the old cases, which are no test of the changes, it grew the metal in 19 of the 24 that did (RPBE in 4, and rev-vdW-DF2 in 2 if every adsorbate crowds every other), and wrongly in 3 of the 11 that didn't. It was off by 78 K (16%; +58 K) in 18 lowest reported temperatures of growth, against 47 K for guessing, and by 267 K (50%; +255 K) in 8 of decomposition, or 126 K (24%; +37 K) with graphite, against 86 K. Temperatures outside 50 to 650 °C count as those ends, and without graphite 9 of the 15 precursors didn't decompose below 650 °C. Most of the processes that grew the metal burn the ligands of Ru, Rh or Ir, and none confirms the model's growth from a chloride, or of a silicide or an aluminide. The model also missed our pass mark on published processes for Co, Cu, Ni, Pt, W and four nitrides, with no silicide or aluminide among them. They were listed beforehand, but the model was then changed after runs on closely related cycles, and a few weren't calculated. In rev-vdW-DF2 it grew the metal in 13 of 15 that did (7 if every adsorbate crowds every other, and 4 in RPBE), though two of those were only a Cu precursor's own decomposition. The count stayed at 13 until more of nitrogen's steps were added, which made it 14, but that came after these results had been seen, so the gain is no test. It grew the metal in just 2 of 12 more that had been set aside as poorer tests. It grew a conducting nitride in 2 of 10 that did, and only from 450 °C. Of 28 that gave an oxide, another nitride or nothing, it wrongly grew the conductor in 11 (4 with that crowding), and nothing in 14. With O₂ or O₃ as the only co-reactant, all 12 processes of Co, Cu, Ni and W really gave oxides, but it gave the metal in 7. It was off by a mean 122 K (23% of the absolute temperature; +89 K with its sign) in 11 lowest reported temperatures of growth, most of all on the nitrides, against 79 K for guessing their median. In 11 temperatures of decomposition, many only bounds and none on Cu or Ni, it was off by 264 K (51%; +264 K), or 135 K (26%; +84 K) with graphite, against 66 K. Those figures count as 650 °C the 2 that didn't grow below that, and the 7 that didn't decompose (1 with graphite)."], "members": [{"member": "Si2Cl6 and then H2", "note": "The precursor's carbon has no sink in the model's main runs, so any that stays shuts the face, and limits the growth by assumption. A lack of deposition by the precursor alone, or a window's upper end, is therefore no sign that it's stable. In the other limit, if its carbon can also become graphite with no barrier, which may be too easy, the precursor alone first goes on depositing at 650 °C in rev-vdW-DF2. Only bare C atoms and chains become graphite, so any other fragments can jam the face, and delay that by over 100 K. Near or below the simulated amounts of O* and Si*, DFT's layers rebuild the face or react, so their saturation is unsure, and a real face may go on reacting.", "rev-vdW-DF2": 0.0, "r²SCAN+rVV10": 0.0, "optB88-vdW": 0.0, "RPBE": 0.0}, {"member": "Si2H6", "note": "The precursor's carbon has no sink in the model's main runs, so any that stays shuts the face, and limits the growth by assumption. A lack of deposition by the precursor alone, or a window's upper end, is therefore no sign that it's stable. In the other limit, if its carbon can also become graphite with no barrier, which may be too easy, the precursor alone first goes on depositing at 650 °C in rev-vdW-DF2. Only bare C atoms and chains become graphite, so any other fragments can jam the face, and delay that by over 100 K. Near or below the simulated amounts of O* and Si*, DFT's layers rebuild the face or react, so their saturation is unsure, and a real face may go on reacting.", "rev-vdW-DF2": 0.0, "r²SCAN+rVV10": 0.0, "optB88-vdW": 0.0, "RPBE": 0.0}, {"member": "Si3H8", "note": "The precursor's carbon has no sink in the model's main runs, so any that stays shuts the face, and limits the growth by assumption. A lack of deposition by the precursor alone, or a window's upper end, is therefore no sign that it's stable. In the other limit, if its carbon can also become graphite with no barrier, which may be too easy, the precursor alone first goes on depositing at 650 °C in rev-vdW-DF2. Only bare C atoms and chains become graphite, so any other fragments can jam the face, and delay that by over 100 K. Near or below the simulated amounts of O* and Si*, DFT's layers rebuild the face or react, so their saturation is unsure, and a real face may go on reacting.", "rev-vdW-DF2": 0.0, "r²SCAN+rVV10": 0.0, "optB88-vdW": 0.0, "RPBE": 0.0}, {"member": "SiCl4 and then H2", "note": "The precursor's carbon has no sink in the model's main runs, so any that stays shuts the face, and limits the growth by assumption. A lack of deposition by the precursor alone, or a window's upper end, is therefore no sign that it's stable. In the other limit, if its carbon can also become graphite with no barrier, which may be too easy, the precursor alone first goes on depositing at 650 °C in rev-vdW-DF2. Only bare C atoms and chains become graphite, so any other fragments can jam the face, and delay that by over 100 K. Near or below the simulated amounts of O* and Si*, DFT's layers rebuild the face or react, so their saturation is unsure, and a real face may go on reacting.", "rev-vdW-DF2": 0.0, "r²SCAN+rVV10": 0.0, "optB88-vdW": 0.0, "RPBE": 0.0}, {"member": "SiH2Cl2", "note": "The precursor's carbon has no sink in the model's main runs, so any that stays shuts the face, and limits the growth by assumption. A lack of deposition by the precursor alone, or a window's upper end, is therefore no sign that it's stable. In the other limit, if its carbon can also become graphite with no barrier, which may be too easy, the precursor alone first goes on depositing at 650 °C in rev-vdW-DF2. Only bare C atoms and chains become graphite, so any other fragments can jam the face, and delay that by over 100 K. Near or below the simulated amounts of O* and Si*, DFT's layers rebuild the face or react, so their saturation is unsure, and a real face may go on reacting.", "rev-vdW-DF2": 0.0, "r²SCAN+rVV10": 0.0, "optB88-vdW": 0.0, "RPBE": 0.0}, {"member": "SiH2I2", "note": "The precursor's carbon has no sink in the model's main runs, so any that stays shuts the face, and limits the growth by assumption. A lack of deposition by the precursor alone, or a window's upper end, is therefore no sign that it's stable. In the other limit, if its carbon can also become graphite with no barrier, which may be too easy, the precursor alone first goes on depositing at 650 °C in rev-vdW-DF2. Only bare C atoms and chains become graphite, so any other fragments can jam the face, and delay that by over 100 K. Near or below the simulated amounts of O* and Si*, DFT's layers rebuild the face or react, so their saturation is unsure, and a real face may go on reacting.", "rev-vdW-DF2": 0.0, "r²SCAN+rVV10": 0.0, "optB88-vdW": 0.0, "RPBE": 0.0}, {"member": "SiH3CH3", "note": "The precursor's carbon has no sink in the model's main runs, so any that stays shuts the face, and limits the growth by assumption. A lack of deposition by the precursor alone, or a window's upper end, is therefore no sign that it's stable. In the other limit, if its carbon can also become graphite with no barrier, which may be too easy, the precursor alone first goes on depositing at 650 °C in rev-vdW-DF2. Only bare C atoms and chains become graphite, so any other fragments can jam the face, and delay that by over 100 K. Near or below the simulated amounts of O* and Si*, DFT's layers rebuild the face or react, so their saturation is unsure, and a real face may go on reacting.", "rev-vdW-DF2": 0.0, "r²SCAN+rVV10": 0.0, "optB88-vdW": 0.0, "RPBE": 0.0}, {"member": "SiH3Cl", "note": "The precursor's carbon has no sink in the model's main runs, so any that stays shuts the face, and limits the growth by assumption. A lack of deposition by the precursor alone, or a window's upper end, is therefore no sign that it's stable. In the other limit, if its carbon can also become graphite with no barrier, which may be too easy, the precursor alone first goes on depositing at 650 °C in rev-vdW-DF2. Only bare C atoms and chains become graphite, so any other fragments can jam the face, and delay that by over 100 K. Near or below the simulated amounts of O* and Si*, DFT's layers rebuild the face or react, so their saturation is unsure, and a real face may go on reacting.", "rev-vdW-DF2": 0.0, "r²SCAN+rVV10": 0.0, "optB88-vdW": 0.0, "RPBE": 0.0}, {"member": "SiH3N(CH3)2", "note": "The precursor's carbon has no sink in the model's main runs, so any that stays shuts the face, and limits the growth by assumption. A lack of deposition by the precursor alone, or a window's upper end, is therefore no sign that it's stable. In the other limit, if its carbon can also become graphite with no barrier, which may be too easy, the precursor alone first goes on depositing at 650 °C in rev-vdW-DF2. Only bare C atoms and chains become graphite, so any other fragments can jam the face, and delay that by over 100 K. Near or below the simulated amounts of O* and Si*, DFT's layers rebuild the face or react, so their saturation is unsure, and a real face may go on reacting.", "rev-vdW-DF2": 0.0, "r²SCAN+rVV10": 0.0, "optB88-vdW": 0.0, "RPBE": 0.0}, {"member": "SiH4", "note": "The precursor's carbon has no sink in the model's main runs, so any that stays shuts the face, and limits the growth by assumption. A lack of deposition by the precursor alone, or a window's upper end, is therefore no sign that it's stable. In the other limit, if its carbon can also become graphite with no barrier, which may be too easy, the precursor alone first goes on depositing at 650 °C in rev-vdW-DF2. Only bare C atoms and chains become graphite, so any other fragments can jam the face, and delay that by over 100 K. Near or below the simulated amounts of O* and Si*, DFT's layers rebuild the face or react, so their saturation is unsure, and a real face may go on reacting.", "rev-vdW-DF2": 0.0, "r²SCAN+rVV10": 0.0, "optB88-vdW": 0.0, "RPBE": 0.0}, {"member": "SiH4 and then H2", "note": "The precursor's carbon has no sink in the model's main runs, so any that stays shuts the face, and limits the growth by assumption. A lack of deposition by the precursor alone, or a window's upper end, is therefore no sign that it's stable. In the other limit, if its carbon can also become graphite with no barrier, which may be too easy, the precursor alone first goes on depositing at 650 °C in rev-vdW-DF2. Only bare C atoms and chains become graphite, so any other fragments can jam the face, and delay that by over 100 K. Near or below the simulated amounts of O* and Si*, DFT's layers rebuild the face or react, so their saturation is unsure, and a real face may go on reacting.", "rev-vdW-DF2": 0.0, "r²SCAN+rVV10": 0.0, "optB88-vdW": 0.0, "RPBE": 0.0}, {"member": "SiHCl3 and then H2", "note": "The precursor's carbon has no sink in the model's main runs, so any that stays shuts the face, and limits the growth by assumption. A lack of deposition by the precursor alone, or a window's upper end, is therefore no sign that it's stable. In the other limit, if its carbon can also become graphite with no barrier, which may be too easy, the precursor alone first goes on depositing at 650 °C in rev-vdW-DF2. Only bare C atoms and chains become graphite, so any other fragments can jam the face, and delay that by over 100 K. In rev-vdW-DF2 at 125 to 400 °C a dose converts or removes nearly all of the main solid in the one layer within reach, so with a deeper reach it might go on. Near or below the simulated amounts of Cl*, O* and Si*, DFT's layers rebuild the face or react, so their saturation is unsure, and a real face may go on reacting.", "rev-vdW-DF2": 0.0, "r²SCAN+rVV10": 0.0, "optB88-vdW": 0.0, "RPBE": 0.0}], "agreement": {"margin": 25.0, "all methods but RPBE": {"on_each_member's_sign": {"agree": 0, "disagree": 0, "too_close_to_tell": 12}, "on_each_pair's_order": {"agree": 0, "disagree": 0, "too_close_to_tell": 66}}, "all methods": {"on_each_member's_sign": {"agree": 0, "disagree": 0, "too_close_to_tell": 12}, "on_each_pair's_order": {"agree": 0, "disagree": 0, "too_close_to_tell": 66}}, "r²SCAN+rVV10 against rev-vdW-DF2": {"on_each_member's_sign": {"agree": 0, "disagree": 0, "too_close_to_tell": 12}, "on_each_pair's_order": {"agree": 0, "disagree": 0, "too_close_to_tell": 66}, "mean_difference": 0.0, "mean_absolute_difference_as_percent_of_the_mean_size": null, "mean_absolute_difference_in_changes_between_members_as_percent_of_their_mean_size": null}, "optB88-vdW against rev-vdW-DF2": {"on_each_member's_sign": {"agree": 0, "disagree": 0, "too_close_to_tell": 12}, "on_each_pair's_order": {"agree": 0, "disagree": 0, "too_close_to_tell": 66}, "mean_difference": 0.0, "mean_absolute_difference_as_percent_of_the_mean_size": null, "mean_absolute_difference_in_changes_between_members_as_percent_of_their_mean_size": null}, "RPBE against rev-vdW-DF2": {"on_each_member's_sign": {"agree": 0, "disagree": 0, "too_close_to_tell": 12}, "on_each_pair's_order": {"agree": 0, "disagree": 0, "too_close_to_tell": 66}, "mean_difference": 0.0, "mean_absolute_difference_as_percent_of_the_mean_size": null, "mean_absolute_difference_in_changes_between_members_as_percent_of_their_mean_size": null}}}]}